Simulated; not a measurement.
{"reaction": "Zn(C2H5)(OH) + H2O → Zn(OH)2 + C2H6", "what": "Protolysis in the gas: the OH of H2O takes the place of C2H5 on Zn, and that leaves with its H.", "about": "One reaction of two uncharged molecules in the gas. The first is a precursor for atomic layer or chemical vapour deposition, a fragment of one or the product of its earlier exchanges, and the other a co-reactant, etchant, by-product or radical that it may meet. Such reactions run where doses overlap, and are only analogues of those on a surface. The reaction was listed by rule, so the same pair may react faster in another way, and its molecules may never have been made. Each is taken as a monomer, though some, such as BH3 and many of Al's, dimerise. Formulas show which atoms are joined, and no multiple bonds.", "method": {"program": "PySCF 2.15.1, in Gaussian basis sets with density fitting. Elements beyond Kr have scalar-relativistic core potentials, and lighter ones no relativity.", "search": "The learned potential OrbMol-v2 searched each molecule's shapes, conformers and spins. It sought the path from random guesses with the bonds half made, and by drawing the free molecules together, and followed each saddle down on both sides. Isomers of one complex are taken to interconvert freely.", "structures": "The lowest few forms of each molecule and the lowest path's saddles were relaxed in ωB97X-D3(BJ), in def2-TZVP with def2-SVP on C and H. So were that path's intermediates, and the reactants' complex and the deepest one where the potential binds them by over 34 kJ/mol, in one whole spin. That functional also gave the harmonic vibrations (by finite differences), the dipoles, the Mayer bond orders and the Hirshfeld charges, whose free atoms are spherical, spin-restricted Hartree–Fock ones.", "energies": "Single points on those structures in def2-TZVPD, with no counterpoise correction. ωB97M-V is the main method, and each molecule has the spin that is lowest in it. Open shells are unrestricted, and so is a singlet saddle, pair's complex or molecule with a partly filled d shell, where ωB97X-D3(BJ) finds that lower. Those states were tested for stability only in that functional, from which the others start. The d⁰ molecules of Cr, Ru and Os were tested too, unless a doubt says otherwise, but are taken as open shells only where all four functionals prefer that by 8 kJ/mol or more, since exact exchange favours it. Other singlet molecules are restricted and untested. r²SCAN has no exact exchange, and usually puts barriers too low. Spin–orbit coupling is left out, but for the levels of free O, OH and halogen atoms, which are from separate first-order PBE0 runs in our DFT code.", "CCSD(T)": "On restricted Hartree–Fock orbitals with a frozen core, in def2-TZVPP, plus MP2's change on going to def2-QZVPP. It isn't extrapolated to a complete basis. Transition metals' outer s and p shells, and the d shells of Ga to Br and In to I, are correlated in these valence bases with no counterpoise correction, which overbinds their saddles and complexes (by up to 26 kJ/mol, or 39%, in a few tests in MP2).", "thermal_terms": "Ideal gases at 1 bar, of rigid rotors with unscaled harmonic vibrations, each in one conformer. The entropy of modes under about 100 cm⁻¹ is damped by Grimme's formula. All the methods share these terms.", "rates": "Transition-state theory from the free reactants over each saddle, with Eckart's tunnelling. That is in series with their meeting, as hard spheres 5 Å across, and with the products' parting, by detailed balance with such a meeting (or for a single product, with its falling apart at kT/h). They're forward rates, in the limit of high pressure, with any complex in a steady state. An error of 10 kJ/mol changes one eightfold at 300 °C. The shared entropies' error can be tenfold too, and isn't in the spread."}, "known_errors": ["Against measurements on small molecules, ωB97M-V missed three of our five marks. Its reaction enthalpies are off by 7 kJ/mol on average (8%) in 27 cases with no transition metal, which passed, and by 20 (24%) in 14 with one, which missed. Its 16 rates of abstraction are off threefold on average, which passed. Its 12 other rates are off twentyfold, and their changes between like cases by 106%, which missed. The worst are its only two of transition metals: Ti(NMe2)4 with NH3 is ten million times too slow, for no known reason, and Fe(CO)4 with H2, which changes spin, 20,000 times too fast. Its 20 activation energies are off by 7 kJ/mol (42%), which missed. In that order CCSD(T), which lacks that Ti case, is off by 6%, 16%, elevenfold, eightfold and 21%. Four more cases have no calculated rate. Nearly all the rates are of silanes and germanes, and none is of Mo, W, Ru, Rh or Ir, nor of an exchange between centres, a silylation, an addition to an oxo or a transfer of O.", "In 47 random cases with a rate, most of them small, a separate search from other random starts gave one over ten times higher in 1 (2%), by 300,000 times, and over ten times lower in 2.", "DFT refines only the potential's lowest saddle for a stage, unless that fails. "], "molecules": {"Zn(C2H5)(OH)": {"spin": "singlet", "reacting_bonds": ["Zn–C 1.94 Å, order 1.04"], "charges_e": ["Zn +0.53"], "dipole_D": 1.87, "symmetry_number": 1}, "H2O": {"spin": "singlet", "reacting_bonds": ["H–O 0.96 Å, order 1.00"], "dipole_D": 2.05, "symmetry_number": 2}, "Zn(OH)2": {"spin": "singlet", "reacting_bonds": ["Zn–O 1.77 Å, order 1.05"], "charges_e": ["Zn +0.62"], "dipole_D": 1.93, "symmetry_number": 2}, "C2H6": {"spin": "singlet", "reacting_bonds": ["H–C 1.10 Å, order 0.98"], "dipole_D": 0.0, "symmetry_number": 6}}, "reaction_enthalpy_at_298_K_kJ_mol": {"ωB97M-V": -50.7, "PW6B95-D3(BJ)": -52.2, "PBE0-D3(BJ)": -47.2, "r²SCAN-D4": -54.3, "CCSD(T)": -48.1, "range": "7.1 kJ/mol, 14% of their mean size", "signs": "agree"}, "of_which_zero_point_kJ_mol": 4.5, "reaction_entropy_at_298_K_J_mol_K": -11.4, "ωB97M-V_reaction_free_energy_at_1_bar_kJ_mol": {"100 °C": -46.8, "200 °C": -46.0, "300 °C": -45.2, "400 °C": -44.4}, "paths": [{"whole_spin": "singlet", "tries": 264, "path": "The lowest found. A lower one may exist.", "stages": [{"saddle_between": "the reactants' complex and the products' complex, by descents in DFT", "imaginary_mode_cm-1": "1434i", "enthalpy_over_the_free_reactants_at_298_K_kJ_mol": {"ωB97M-V": 85.0, "PW6B95-D3(BJ)": 85.6, "PBE0-D3(BJ)": 77.1, "r²SCAN-D4": 69.4, "CCSD(T)": 81.3, "range": "16.2 kJ/mol, 20% of their mean size", "signs": "agree"}, "of_which_zero_point_kJ_mol": -3.4, "entropy_at_298_K_J_mol_K": -150.0, "parting": ["Zn–C 2.16 Å, order 0.56", "H–O 1.24 Å, order 0.43"], "forming": ["Zn–O 2.00 Å, order 0.47", "H–C 1.43 Å, order 0.42"], "other_bonds_between_the_two": ["Zn–H 1.82 Å, order 0.14"], "charge_on_the_first_reactants_atoms_e": 0.12, "structure_Å": "Zn 0.00 0.00 0.00; C -1.63 0.47 1.35; H -1.57 -0.61 1.62; H -2.71 0.61 1.15; C -1.17 1.35 2.52; H -0.13 1.14 2.81; H -1.79 1.21 3.42; H -1.21 2.42 2.25; O 1.36 -1.16 -0.07; H 1.98 -1.01 -0.80; O -0.88 1.53 -0.94; H -1.35 1.46 -1.78; H -1.44 1.11 0.08"}], "lowest_complexes_found": [{"what": "the reactants' complex", "enthalpy_over_the_free_reactants_at_298_K_kJ_mol": {"ωB97M-V": -44.7, "PW6B95-D3(BJ)": -41.7, "PBE0-D3(BJ)": -42.3, "r²SCAN-D4": -46.9, "range": "5.2 kJ/mol, 12% of their mean size", "signs": "agree"}, "entropy_at_298_K_J_mol_K": -137.0, "parting": ["Zn–C 1.95 Å, order 1.04", "H–O 0.96 Å, order 0.98"], "forming": ["Zn–O 2.31 Å, order 0.21", "H–C 4.01 Å, order 0.00"], "charge_on_the_first_reactants_atoms_e": -0.08}]}], "rates": {"°C": [100, 200, 300, 400], "log10_rate_constant_cm3_per_molecule_and_s": {"ωB97M-V": [-25.4, -23.0, -21.4, -20.1], "PW6B95-D3(BJ)": [-25.5, -23.1, -21.4, -20.2], "PBE0-D3(BJ)": [-24.3, -22.2, -20.6, -19.5], "r²SCAN-D4": [-23.3, -21.3, -19.9, -18.9], "CCSD(T)": [-24.9, -22.6, -21.0, -19.8], "range": [2.2, 1.8, 1.5, 1.3]}, "ωB97M-V_log10_chance_per_collision": [-16.2, -13.8, -12.2, -11.0], "ωB97M-V_limited_at_300_°C_by": "a saddle", "ωB97M-V_tunnelling_factor_at_the_highest_saddle": [5.2, 2.5, 1.8, 1.5]}, "run_times": ["search over shapes, conformers and spins, with the learned potential OrbMol-v2, 4 runs (3 to 10 atoms): 12 to 20 s each on 4 vCPUs (AMD EPYC, Intel Xeon).", "ωB97X-D3(BJ) relaxations and vibrations, and single points in four functionals, in PySCF, 4 runs (3 to 10 atoms): 18 to 237 s each on 4 vCPUs (AMD EPYC, Intel Xeon).", "search for a reaction's path, with the learned potential OrbMol-v2, 2 runs (13 atoms): 343 to 567 s each on 16 vCPUs (AMD EPYC).", "ωB97X-D3(BJ) saddle search and vibrations, and single points in four functionals, in PySCF (13 atoms): 1,218 s on 8 vCPUs (AMD EPYC).", "ωB97X-D3(BJ) relaxation of a complex, its vibrations, and single points in four functionals, in PySCF (13 atoms): 307 s on 8 vCPUs (AMD EPYC).", "CCSD(T) in a triple-zeta basis, and MP2 in that and a quadruple-zeta one, in PySCF (13 atoms): 1,296 s on 16 vCPUs (AMD EPYC).", "CCSD(T) in a triple-zeta basis, and MP2 in that and a quadruple-zeta one, in PySCF (10 atoms): 527 s on 8 vCPUs (AMD EPYC).", "CCSD(T) in a triple-zeta basis, and MP2 in that and a quadruple-zeta one, in PySCF, 3 runs (3 to 8 atoms): 5 to 122 s each on 4 vCPUs (AMD EPYC, Intel Xeon)."]}